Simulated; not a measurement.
{"series": "Adsorption of ammonia and the methylamines on amorphous Si₂N₂O with 1.7 NH₂, 3.4 OH and 3.4 NH per nm²", "what_changes": "the number of methyl groups", "about": "These values are gathered from the members' own records, and the series may have further members that aren't given here. A pair of members is compared in the methods that have both. The methods disagree on it if two put it in opposite orders, each by more than any stated margin, and it's otherwise too close to tell if one is within that margin. Signs are counted likewise. A percentage is null where the mean size is within the margin. Agreement between methods doesn't show that they're right.", "quantities": [{"quantity": "adsorption energy, in eV", "methods_and_checks": ["Plane-wave PAW DFT, with one adsorbate in a periodic slab's cell. A learned potential proposed the poses, r²SCAN+rVV10 relaxed the best, and the other functionals took its lowest structure, which they relaxed again on metals and left as it was elsewhere, so another form may be lower in them. Each value is for the lowest structure found in which the adsorbate stays whole, counted from the clean slab and the free adsorbate, and is negative for binding. A member that reacted in every start, or in effect in its lowest structure, is missing. Reactions weren't searched for and no barrier was calculated, so a member with no remark on a lower product may be only metastable too. Members can also differ in their cell, as each one's coverage shows, and unlike surfaces in their slab's thickness and in how fully they're ended."], "members": [{"member": "NH3", "note": "0.8 per nm²; hydrogen-bonded; counted from a metastable form of the clean slab; its class is unchecked against measurements", "r²SCAN+rVV10": -0.74, "rev-vdW-DF2": -0.73, "RPBE-D3": -0.67, "HSE06-D3": -0.75, "ωB97M-V": -0.62}, {"member": "HNMe2", "note": "0.8 per nm²; hydrogen-bonded; counted from a metastable form of the clean slab; its class is unchecked against measurements", "r²SCAN+rVV10": -0.79, "rev-vdW-DF2": -0.75, "RPBE-D3": -0.74, "HSE06-D3": -0.79, "ωB97M-V": -0.69}, {"member": "NMe3", "note": "0.8 per nm²; hydrogen-bonded; counted from a metastable form of the clean slab; its class is unchecked against measurements", "r²SCAN+rVV10": -0.63, "rev-vdW-DF2": -0.61, "RPBE-D3": -0.62, "HSE06-D3": -0.64, "ωB97M-V": -0.57}], "agreement": {"margin": 0.05, "all methods": {"on_each_member's_sign": {"agree": 3, "disagree": 0}, "on_each_pair's_order": {"agree": 1, "disagree": 0, "too_close_to_tell": 2}}, "rev-vdW-DF2 against r²SCAN+rVV10": {"on_each_member's_sign": {"agree": 3, "disagree": 0}, "on_each_pair's_order": {"agree": 2, "disagree": 0, "too_close_to_tell": 1}, "mean_difference": 0.0233, "mean_absolute_difference_as_percent_of_the_mean_size": 3.2, "mean_absolute_difference_in_changes_between_members_as_percent_of_their_mean_size": 18.8}, "RPBE-D3 against r²SCAN+rVV10": {"on_each_member's_sign": {"agree": 3, "disagree": 0}, "on_each_pair's_order": {"agree": 1, "disagree": 0, "too_close_to_tell": 2}, "mean_difference": 0.0433, "mean_absolute_difference_as_percent_of_the_mean_size": 6.0, "mean_absolute_difference_in_changes_between_members_as_percent_of_their_mean_size": 37.5}, "HSE06-D3 against r²SCAN+rVV10": {"on_each_member's_sign": {"agree": 3, "disagree": 0}, "on_each_pair's_order": {"agree": 2, "disagree": 0, "too_close_to_tell": 1}, "mean_difference": -0.00667, "mean_absolute_difference_as_percent_of_the_mean_size": 0.9, "mean_absolute_difference_in_changes_between_members_as_percent_of_their_mean_size": 6.3}, "ωB97M-V against r²SCAN+rVV10": {"on_each_member's_sign": {"agree": 3, "disagree": 0}, "on_each_pair's_order": {"agree": 1, "disagree": 0, "too_close_to_tell": 2}, "mean_difference": 0.0933, "mean_absolute_difference_as_percent_of_the_mean_size": 13.0, "mean_absolute_difference_in_changes_between_members_as_percent_of_their_mean_size": 37.5}}}]}